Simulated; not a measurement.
{"series": "Adsorption of AlCl3 on rutile SnO₂(110), beyond DFT", "what_changes": "how the surface is ended", "about": "These values are gathered from the members' own records, and the series may have further members that aren't given here. A pair of members is compared in the methods that have both. The methods disagree on it if two put it in opposite orders, each by more than any stated margin, and it's otherwise too close to tell if one is within that margin. Signs are counted likewise. A percentage is null where the mean size is within the margin. Agreement between methods doesn't show that they're right.", "quantities": [{"quantity": "adsorption energy, in eV", "methods_and_checks": ["Plane-wave PAW DFT, with one adsorbate in a periodic slab's cell. A learned potential proposed the poses, r²SCAN+rVV10 relaxed the best, and the other functionals took its lowest structure, which they relaxed again on metals and left as it was elsewhere, so another form may be lower in them. Each value is for the lowest structure found in which the adsorbate stays whole, counted from the clean slab and the free adsorbate, and is negative for binding. A member that reacted in every start, or in effect in its lowest structure, is missing. Reactions weren't searched for and no barrier was calculated, so a member with no remark on a lower product may be only metastable too. Members can also differ in their cell, as each one's coverage shows, and unlike surfaces in their slab's thickness and in how fully they're ended. The methods beyond DFT are single points on r²SCAN+rVV10's structures. The RPA takes the whole slab and PBEsol's orbitals, and rSE adds renormalised single excitations. A CCSD(T)-corrected value is RPA+rSE's on the slab, or failing that r²SCAN+rVV10's, plus CCSD(T)'s difference from it on a capped cluster."], "members": [{"member": "bare rutile SnO₂(110)", "note": "0.8 per nm²; Al bonded to the surface's O at 1.90 Å, with 2 Al–Cl bonds much stretched; counted from the monomer, though its vapour can be largely dimers; in r²SCAN+rVV10 its class is unchecked against measurements; its own record has a doubt; in RPA+rSE its class is unchecked against measurements", "RPA+rSE": -3.08, "RPA": -3.06, "r²SCAN+rVV10": -3.47, "rev-vdW-DF2": -2.95, "RPBE-D3": -2.68, "HSE06-D3": -3.59, "ωB97M-V": -3.63}, {"member": "hydroxylated rutile SnO₂(110), with 4.7 terminal OH and 4.7 bridging OH per nm²", "note": "0.8 per nm²; Al bonded to the surface's O at 1.78 Å, hydrogen-bonded, with 1 O–H bond of the slab opened; counted from the monomer, though its vapour can be largely dimers; in r²SCAN+rVV10 its class is unchecked against measurements; in RPA+rSE its class is unchecked against measurements", "RPA+rSE": -2.08, "RPA": -2.01, "r²SCAN+rVV10": -2.27, "rev-vdW-DF2": -1.93, "RPBE-D3": -1.77, "HSE06-D3": -2.45, "ωB97M-V": -2.3}], "agreement": {"margin": 0.05, "all methods": {"on_each_member's_sign": {"agree": 2, "disagree": 0}, "on_each_pair's_order": {"agree": 1, "disagree": 0}}, "RPA against RPA+rSE": {"on_each_member's_sign": {"agree": 2, "disagree": 0}, "on_each_pair's_order": {"agree": 1, "disagree": 0}, "mean_difference": 0.045, "mean_absolute_difference_as_percent_of_the_mean_size": 1.7, "mean_absolute_difference_in_changes_between_members_as_percent_of_their_mean_size": 5.0}, "r²SCAN+rVV10 against RPA+rSE": {"on_each_member's_sign": {"agree": 2, "disagree": 0}, "on_each_pair's_order": {"agree": 1, "disagree": 0}, "mean_difference": -0.29, "mean_absolute_difference_as_percent_of_the_mean_size": 11.2, "mean_absolute_difference_in_changes_between_members_as_percent_of_their_mean_size": 20.0}, "rev-vdW-DF2 against RPA+rSE": {"on_each_member's_sign": {"agree": 2, "disagree": 0}, "on_each_pair's_order": {"agree": 1, "disagree": 0}, "mean_difference": 0.14, "mean_absolute_difference_as_percent_of_the_mean_size": 5.4, "mean_absolute_difference_in_changes_between_members_as_percent_of_their_mean_size": 2.0}, "RPBE-D3 against RPA+rSE": {"on_each_member's_sign": {"agree": 2, "disagree": 0}, "on_each_pair's_order": {"agree": 1, "disagree": 0}, "mean_difference": 0.355, "mean_absolute_difference_as_percent_of_the_mean_size": 13.8, "mean_absolute_difference_in_changes_between_members_as_percent_of_their_mean_size": 9.0}, "HSE06-D3 against RPA+rSE": {"on_each_member's_sign": {"agree": 2, "disagree": 0}, "on_each_pair's_order": {"agree": 1, "disagree": 0}, "mean_difference": -0.44, "mean_absolute_difference_as_percent_of_the_mean_size": 17.1, "mean_absolute_difference_in_changes_between_members_as_percent_of_their_mean_size": 14.0}, "ωB97M-V against RPA+rSE": {"on_each_member's_sign": {"agree": 2, "disagree": 0}, "on_each_pair's_order": {"agree": 1, "disagree": 0}, "mean_difference": -0.385, "mean_absolute_difference_as_percent_of_the_mean_size": 14.9, "mean_absolute_difference_in_changes_between_members_as_percent_of_their_mean_size": 33.0}}}]}